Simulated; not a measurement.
{"series": "Local modes of Hf_Si–Mg_Si in β-Si₃N₄, by charge", "what_changes": "the charge", "about": "These values are gathered from the members' own records, and the series may have further members that aren't given here. A pair of members is compared in the methods that have both. The methods disagree on it if two put it in opposite orders, each by more than any stated margin, and it's otherwise too close to tell if one is within that margin. Signs are counted likewise. A percentage is null where the mean size is within the margin. Agreement between methods doesn't show that they're right.", "quantities": [{"quantity": "the harmonic wavenumber of the highest local vibrational mode of the defect's light atoms and their neighbours, in cm⁻¹", "methods_and_checks": ["Plane-wave PAW DFT in VASP, by finite displacements, in cells of 64 to 224 sites. Each method relaxes the defect itself, on one fixed lattice. A mode counts as local only outside the host's phonon bands, so a defect with none may still vibrate faster than one whose mode lies in a gap between them. Another method's value is for the mode that is highest in r²SCAN, though it may not be that method's own highest. It's r²SCAN's value times their ratio, which may be from a smaller cell or fewer k-points. A small v is a vacancy. For modes of heavier atoms, r²SCAN passed a check against 45 measured lines in semiconductors, with none in an oxide. It found no mode for one. Its harmonic values of the rest were 2.0% off on average and 9% at worst, and its changes between defects in one host were 8% off, with the right sign in 269 of the 270 that were over 3%. HSE06 was about 2% off, and PBEsol and RPBE 3 to 4% too low."], "members": [{"member": "-2", "note": "In r²SCAN it lies 9% above the host's phonon bands. It's mostly a motion of the atoms about the light ones.", "r²SCAN": 1221.0, "HSE06": 1225.0, "PBEsol": 1204.0, "RPBE": 1213.0}, {"member": "-1", "note": "In r²SCAN it lies 9% above the host's phonon bands. It's mostly a motion of the atoms about the light ones.", "r²SCAN": 1219.0, "HSE06": 1228.0, "PBEsol": 1195.0, "RPBE": 1209.0}, {"member": "0", "note": "In r²SCAN it lies 8% above the host's phonon bands. It's mostly a motion of the atoms about the light ones.", "r²SCAN": 1206.0, "HSE06": 1212.0, "PBEsol": 1186.0, "RPBE": 1196.0}], "agreement": {"margin": 10.0, "all methods": {"on_each_member's_sign": {"agree": 3, "disagree": 0}, "on_each_pair's_order": {"agree": 1, "disagree": 0, "too_close_to_tell": 2}}, "HSE06 against r²SCAN": {"on_each_member's_sign": {"agree": 3, "disagree": 0}, "on_each_pair's_order": {"agree": 2, "disagree": 0, "too_close_to_tell": 1}, "mean_difference": 6.33, "mean_absolute_difference_as_percent_of_the_mean_size": 0.5, "mean_absolute_difference_in_changes_between_members_as_percent_of_their_mean_size": null}, "PBEsol against r²SCAN": {"on_each_member's_sign": {"agree": 3, "disagree": 0}, "on_each_pair's_order": {"agree": 1, "disagree": 0, "too_close_to_tell": 2}, "mean_difference": -20.3, "mean_absolute_difference_as_percent_of_the_mean_size": 1.7, "mean_absolute_difference_in_changes_between_members_as_percent_of_their_mean_size": null}, "RPBE against r²SCAN": {"on_each_member's_sign": {"agree": 3, "disagree": 0}, "on_each_pair's_order": {"agree": 2, "disagree": 0, "too_close_to_tell": 1}, "mean_difference": -9.33, "mean_absolute_difference_as_percent_of_the_mean_size": 0.8, "mean_absolute_difference_in_changes_between_members_as_percent_of_their_mean_size": null}}}]}